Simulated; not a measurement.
{"series": "Diffusion of Os along the Σ5 (310)[001] symmetric tilt boundary of metals", "what_changes": "the host", "about": "These values are gathered from the members' own records, and the series may have further members that aren't given here. A pair of members is compared in the methods that have both. The methods disagree on it if two put it in opposite orders, each by more than any stated margin, and it's otherwise too close to tell if one is within that margin. Signs are counted likewise. A percentage is null where the mean size is within the margin. Agreement between methods doesn't show that they're right.", "quantities": [{"quantity": "activation energy in the easiest direction, in eV", "methods_and_checks": ["r²SCAN forms and saddles in the DFT code, from a learned potential's search, with the other methods as single points on those structures, scaled to their own lattices. They're at 0 K, with one defect in a small periodic cell. Each activation energy counts from the lowest state in its own cell, so a boundary that binds the mover can have a higher one than the crystal and still carry more. H, B, C, N and O were made to travel only as interstitials. This sort missed its lab check, of activation energies in metals. Differences between guests in one metal were off by 0.41 eV, or 148% of their measured size. Differences between metals' self-diffusion were off by 0.50 eV, or 54% of their measured size. Most guests' measurements are of the triple product, which includes segregation, and were compared with the route's top over the guest in the perfect crystal. The median of three of our higher-energy boundaries stood for a polycrystal. Each was taken in its easiest direction, though a real polycrystal needs the harder ones too."], "members": [{"member": "Mo (bcc)", "note": "For Os as an interstitial, or on a site beside an interstitial Mo atom, at the boundary: in its lowest form the two sides have sheared by 0.4 Å, which one defect couldn't do to a wide boundary, so its energy depends on the cell's coverage.", "r²SCAN": 2.53, "PBEsol": 2.4, "RPBE": 2.29}, {"member": "Rh (fcc)", "r²SCAN": 1.56, "PBEsol": 1.66, "RPBE": 1.4}], "agreement": {"margin": 0.05, "all methods": {"on_each_member's_sign": {"agree": 2, "disagree": 0}, "on_each_pair's_order": {"agree": 1, "disagree": 0}}, "PBEsol against r²SCAN": {"on_each_member's_sign": {"agree": 2, "disagree": 0}, "on_each_pair's_order": {"agree": 1, "disagree": 0}, "mean_difference": -0.015, "mean_absolute_difference_as_percent_of_the_mean_size": 5.6, "mean_absolute_difference_in_changes_between_members_as_percent_of_their_mean_size": 23.7}, "RPBE against r²SCAN": {"on_each_member's_sign": {"agree": 2, "disagree": 0}, "on_each_pair's_order": {"agree": 1, "disagree": 0}, "mean_difference": -0.2, "mean_absolute_difference_as_percent_of_the_mean_size": 9.8, "mean_absolute_difference_in_changes_between_members_as_percent_of_their_mean_size": 8.2}}}, {"quantity": "segregation energy of the lowest state, in eV (negative where it's bound)", "methods_and_checks": ["r²SCAN forms and saddles in the DFT code, from a learned potential's search, with the other methods as single points on those structures, scaled to their own lattices. They're at 0 K, with one defect in a small periodic cell. Each activation energy counts from the lowest state in its own cell, so a boundary that binds the mover can have a higher one than the crystal and still carry more. H, B, C, N and O were made to travel only as interstitials. This sort missed its lab check, of activation energies in metals. Differences between guests in one metal were off by 0.41 eV, or 148% of their measured size. Differences between metals' self-diffusion were off by 0.50 eV, or 54% of their measured size. Most guests' measurements are of the triple product, which includes segregation, and were compared with the route's top over the guest in the perfect crystal. The median of three of our higher-energy boundaries stood for a polycrystal. Each was taken in its easiest direction, though a real polycrystal needs the harder ones too."], "members": [{"member": "Mo (bcc)", "note": "For Os as an interstitial, or on a site beside an interstitial Mo atom, at the boundary: in its lowest form the two sides have sheared by 0.4 Å, which one defect couldn't do to a wide boundary, so its energy depends on the cell's coverage.", "r²SCAN": -0.56, "PBEsol": -0.55, "RPBE": -0.55}, {"member": "Rh (fcc)", "note": "For Os in place of Rh, with one Rh vacancy, in the perfect crystal: the final single point at its highest point in any direction is magnetic, which lowers it by 0.06 eV in r²SCAN, and it wasn't relaxed in that state.", "r²SCAN": -0.14, "PBEsol": -0.14, "RPBE": -0.13}], "agreement": {"margin": 0.05, "all methods": {"on_each_member's_sign": {"agree": 2, "disagree": 0}, "on_each_pair's_order": {"agree": 1, "disagree": 0}}, "PBEsol against r²SCAN": {"on_each_member's_sign": {"agree": 2, "disagree": 0}, "on_each_pair's_order": {"agree": 1, "disagree": 0}, "mean_difference": 0.005, "mean_absolute_difference_as_percent_of_the_mean_size": 1.4, "mean_absolute_difference_in_changes_between_members_as_percent_of_their_mean_size": 2.4}, "RPBE against r²SCAN": {"on_each_member's_sign": {"agree": 2, "disagree": 0}, "on_each_pair's_order": {"agree": 1, "disagree": 0}, "mean_difference": 0.01, "mean_absolute_difference_as_percent_of_the_mean_size": 2.9, "mean_absolute_difference_in_changes_between_members_as_percent_of_their_mean_size": 0.0}}}, {"quantity": "activation energy in the easiest direction less the perfect crystal's, in eV", "methods_and_checks": ["r²SCAN forms and saddles in the DFT code, from a learned potential's search, with the other methods as single points on those structures, scaled to their own lattices. They're at 0 K, with one defect in a small periodic cell. Each activation energy counts from the lowest state in its own cell, so a boundary that binds the mover can have a higher one than the crystal and still carry more. H, B, C, N and O were made to travel only as interstitials. This sort missed its lab check, of activation energies in metals. Differences between guests in one metal were off by 0.41 eV, or 148% of their measured size. Differences between metals' self-diffusion were off by 0.50 eV, or 54% of their measured size. Most guests' measurements are of the triple product, which includes segregation, and were compared with the route's top over the guest in the perfect crystal. The median of three of our higher-energy boundaries stood for a polycrystal. Each was taken in its easiest direction, though a real polycrystal needs the harder ones too."], "members": [{"member": "Mo (bcc)", "note": "For Os as an interstitial, or on a site beside an interstitial Mo atom, at the boundary: in its lowest form the two sides have sheared by 0.4 Å, which one defect couldn't do to a wide boundary, so its energy depends on the cell's coverage.", "r²SCAN": -1.61, "PBEsol": -1.51, "RPBE": -1.34}, {"member": "Rh (fcc)", "note": "For Os in place of Rh, with one Rh vacancy, in the perfect crystal: the final single point at its highest point in any direction is magnetic, which lowers it by 0.06 eV in r²SCAN, and it wasn't relaxed in that state.", "r²SCAN": -2.83, "PBEsol": -3.15, "RPBE": -2.74}], "agreement": {"margin": 0.05, "all methods": {"on_each_member's_sign": {"agree": 2, "disagree": 0}, "on_each_pair's_order": {"agree": 1, "disagree": 0}}, "PBEsol against r²SCAN": {"on_each_member's_sign": {"agree": 2, "disagree": 0}, "on_each_pair's_order": {"agree": 1, "disagree": 0}, "mean_difference": -0.11, "mean_absolute_difference_as_percent_of_the_mean_size": 9.5, "mean_absolute_difference_in_changes_between_members_as_percent_of_their_mean_size": 34.4}, "RPBE against r²SCAN": {"on_each_member's_sign": {"agree": 2, "disagree": 0}, "on_each_pair's_order": {"agree": 1, "disagree": 0}, "mean_difference": 0.18, "mean_absolute_difference_as_percent_of_the_mean_size": 8.1, "mean_absolute_difference_in_changes_between_members_as_percent_of_their_mean_size": 14.8}}}, {"quantity": "activation energy of that mover's dilute flux in the easiest direction less the perfect crystal's, in eV (with the segregation energy counted)", "methods_and_checks": ["r²SCAN forms and saddles in the DFT code, from a learned potential's search, with the other methods as single points on those structures, scaled to their own lattices. They're at 0 K, with one defect in a small periodic cell. Each activation energy counts from the lowest state in its own cell, so a boundary that binds the mover can have a higher one than the crystal and still carry more. H, B, C, N and O were made to travel only as interstitials. This sort missed its lab check, of activation energies in metals. Differences between guests in one metal were off by 0.41 eV, or 148% of their measured size. Differences between metals' self-diffusion were off by 0.50 eV, or 54% of their measured size. Most guests' measurements are of the triple product, which includes segregation, and were compared with the route's top over the guest in the perfect crystal. The median of three of our higher-energy boundaries stood for a polycrystal. Each was taken in its easiest direction, though a real polycrystal needs the harder ones too."], "members": [{"member": "Mo (bcc)", "note": "For Os as an interstitial, or on a site beside an interstitial Mo atom, at the boundary: in its lowest form the two sides have sheared by 0.4 Å, which one defect couldn't do to a wide boundary, so its energy depends on the cell's coverage.", "r²SCAN": -2.17, "PBEsol": -2.06, "RPBE": -1.89}, {"member": "Rh (fcc)", "note": "For Os in place of Rh, with one Rh vacancy, in the perfect crystal: the final single point at its highest point in any direction is magnetic, which lowers it by 0.06 eV in r²SCAN, and it wasn't relaxed in that state.", "r²SCAN": -2.97, "PBEsol": -3.29, "RPBE": -2.87}], "agreement": {"margin": 0.05, "all methods": {"on_each_member's_sign": {"agree": 2, "disagree": 0}, "on_each_pair's_order": {"agree": 1, "disagree": 0}}, "PBEsol against r²SCAN": {"on_each_member's_sign": {"agree": 2, "disagree": 0}, "on_each_pair's_order": {"agree": 1, "disagree": 0}, "mean_difference": -0.105, "mean_absolute_difference_as_percent_of_the_mean_size": 8.4, "mean_absolute_difference_in_changes_between_members_as_percent_of_their_mean_size": 53.7}, "RPBE against r²SCAN": {"on_each_member's_sign": {"agree": 2, "disagree": 0}, "on_each_pair's_order": {"agree": 1, "disagree": 0}, "mean_difference": 0.19, "mean_absolute_difference_as_percent_of_the_mean_size": 7.4, "mean_absolute_difference_in_changes_between_members_as_percent_of_their_mean_size": 22.5}}}]}